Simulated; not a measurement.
{"material": "P6₃/mmc Mo₂GaC(10-10) on I4/mmm Ca₄P₂O(001)", "family": "metals on semiconductors and insulators", "design": {"substrate": "Ca4P2O", "film": "Mo2GaC", "fit": 1}, "method": "One abrupt interface between two stoichiometric slabs in vacuum, at 0 K, with the film strained to the substrate. Indices are on the axes of each space group's standard setting. Each crystal was relaxed beforehand in r²SCAN+rVV10 in VASP. The learned potential PET-MAD ranked its faces and endings, and with D3 chose the arrangement, and but for magnetic metals and some other magnets set the film's thinning and inner displacements and each slab's far face, which DFT holds as they are. r²SCAN+rVV10 in our DFT code (PAW, 480 eV, dipole correction) relaxed up to 6 Å on each side of the interface, and the same atoms of each slab alone, for up to three pairs of endings. The values are those of the pair with the highest work of separation less the cost of its two cuts, which is the potential's less what the bare slabs gain in DFT. Band edges are those of the unstrained bulk crystals in HSE06, plus any spin–orbit shift from r²SCAN in VASP, lined up by the atoms' potentials in each slab's middle, and followed to the interface along any field there.", "check_against_measurements": {"summary": "The barriers were compared with published measurements on 249 pairs, whatever face was measured and with a pair's two barriers related by its measured gap, and were 0.45 eV off for electrons and 0.53 for holes (root mean square), with the largest misses on wide gaps. Their differences between two substrates under one metal beat predicting none, though for electrons only narrowly without the gaps of over 5 eV, but those between two metals on one substrate didn't: they were 0.44 eV off against 0.38, though 70% of those measured at 0.2 eV or more had the right sign. The works were compared with those of 62 pairs, mostly from liquid drops on ceramics or glass and then raised by 28% (the median by which the solid metals' calculated surface energies exceed their liquids' measured surface tensions), and were 0.76 J/m² too high on average, most of all on nitrides, SiC and diamond, and their differences were worse than predicting none (1.04 against 0.54 J/m²). The dipole is unchecked. Where two metals' barriers were calculated to differ by 0.65 eV or more, the measured difference was typically a third of that, so a ranking of metals is the calculation's, and may not hold in real contacts. The 25 electron barriers that were calculated at 0.6 eV or less, with 1.5 eV or more for holes, were 0.5 eV too low on average. About a fifth of the library was added after this comparison: most of its magnets, ordered alloys and semimetals, every crystal of over 24 atoms, and those with Pr, Nd or a noble gas. Eleven electron barriers with those metals, seven of them Cr's, were then 0.77 eV off, or 0.43 without Cr on BN, which was 2.2 eV too low. Three more were stopped unfinished.", "properties": {"electron barrier": {"bar": "missed, with an error in a change of substrate of 0.63 eV, against a bar of 0.40 and 1.31 for predicting no change", "least_change_taken_as_resolved": "0.65 eV"}, "hole barrier": {"bar": "missed, with an error in a change of substrate of 0.80 eV, against a bar of 0.40 and 1.71 for predicting no change", "least_change_taken_as_resolved": "0.8 eV"}}, "failed": {"a barrier's change between two metals on one substrate": "an error of 0.44 eV, against a bar of 0.40 and 0.38 for predicting no change", "work of separation": "an error in a change of 1.04 J/m², against a bar of 0.45 and 0.54 for predicting no change"}}, "known_limit": "Against measurements of liquid metals on crystals with a gap, this method's works of separation did worse than predicting no change. They are those of ideal, clean faces, and can be many times the measured ones, above all on diamond, SiC and nitrides. Our DFT code often warns that a k-mesh, which is shifted off Γ, lacks the crystal's symmetry. For 107 bulk crystals with that warning, the HSE06 gaps were within 0.1 eV of VASP's. Its effect on the slabs is untested.", "warnings": ["Nothing tests how far the two crystals would react in time, or whether this interface could be grown. Other faces, endings or oxygen contents can give very different values."], "caution": "Some of these results are doubtful; see the notes after them.", "substrate": {"formula": "Ca4P2O", "space_group": "I4/mmm", "lattice_lengths_A": [4.483, 4.483, 15.008], "face": "(001)", "cells_in_the_ending": 1, "outer_planes_before_relaxing": "Ca, P at 0.6 Å, Ca₂O at 2.6 Å", "on_the_relaxed_bare_face": "each element's outermost atom lies at a depth of 0.0 Å for Ca, 0.4 Å for P and 2.5 Å for O", "hse06_gap_eV": 2.04, "r2scan_rvv10_gap_without_spin_orbit_coupling_eV": 1.58, "spin_orbit_coupling_included": false, "bare_ionisation_energy_eV": 3.95, "bare_electron_affinity_eV": 1.92}, "film": {"formula": "Mo2GaC", "space_group": "P6_3/mmc", "lattice_lengths_A": [3.046, 3.046, 13.104], "face": "(10-10)", "cells_in_the_ending": 1, "outer_planes_before_relaxing": "Ga, Mo₂ at 0.9 Å, C₂ at 1.8 Å, Mo₂Ga at 2.6 Å", "on_the_relaxed_bare_face": "each element's outermost atom lies at a depth of 0.0 Å for Ga, 1.0 Å for Mo and 1.4 Å for C", "note": "The lattice lengths are the unstrained crystal's, and the bare levels the strained film's.", "bare_work_function_eV": 4.24}, "fit": "2 cells of Mo₂GaC(10-10) on 4 of Ca₄P₂O(001), with [1-210] along [1-10], in 80.4 Å² and 164 atoms; the film is strained by +4.1% and −3.2% in the plane and +0.2% along its normal", "values": {"electron_barrier_eV": 0.9, "hole_barrier_eV": 1.13, "work_of_separation_J_per_m2": 1.02, "shortest_distance_across_A": 2.47, "interface_dipole_eV": 1.41}, "standard_errors": {}, "definitions": {"electron_barrier_eV": "The substrate's conduction edge less the Fermi level.", "hole_barrier_eV": "The Fermi level less the substrate's valence edge.", "work_of_separation_J_per_m2": "The energy to part the interface into two relaxed slabs, with the film still strained.", "shortest_distance_across_A": "The shortest distance between an atom of the substrate and one of the film.", "interface_dipole_eV": "How far joining raises the film's levels against the substrate's, from where a common vacuum level puts them."}, "search": ["the learned potential PET-MAD, with D3's dispersion, relaxed 32 placings, and has a work of separation of 1.28 J/m² for this one", "Ca₄P₂O ends, before relaxing and in one cell of its face, in Ca, P at 0.6 Å, Ca₂O at 2.6 Å", "Mo₂GaC ends, before relaxing and in one cell of its face, in Ga, Mo₂ at 0.9 Å, C₂ at 1.8 Å, Mo₂Ga at 2.6 Å"], "other_endings": [], "bonding": "shortest distance across 2.47 Å (Ga–P, the film's atom first); contacts within 1.17 times their covalent radii and 0.7 Å of both atoms' shortest: Ga–P 2.5 per nm² at 2.47–2.48 Å, C–Ca 5.0 per nm² at 2.72–2.87 Å, Mo–P 5.0 per nm² at 2.83 Å, Ga–Ca 2.5 per nm² at 2.91 Å, Mo–Ca 5.0 per nm² at 2.92 Å", "structure": {"cell_A": [[4.483, 4.483, 0.0], [-8.966, 8.966, 0.0], [0.0, 0.0, 50.4]], "symbols": "Ca P Ca Ca O P Ca Ca P Ca Ca O P Ca Ca P Ca Ca O P Ca Ca P Ca Ca O P Ca Ca P Ca Ca O P Ca Ca P Ca Ca O P Ca Ca P Ca Ca O P Ca Ca P Ca Ca O P Ca Ca P Ca Ca O P Ca Ca P Ca Ca O P Ca Ca P Ca Ca O P Ca Ca P Ca Ca O P Ca Ga Mo Mo C C Mo Mo Ga Mo Mo Ga C C Mo Mo Ga Mo Mo Ga C C Mo Mo Ga Mo Mo Ga C C Mo Mo Ga Mo Mo Ga C C Mo Mo Ga Ga Mo Mo C C Mo Mo Ga Mo Mo Ga C C Mo Mo Ga Mo Mo Ga C C Mo Mo Ga Mo Mo Ga C C Mo Mo Ga Mo Mo Ga C C Mo Mo Ga", "substrate_atoms": 84, "positions_from_the_learned_potential_A": [[-4.48, 4.49, 7.63], [-2.25, 6.72, 8.08], [-2.24, 4.48, 10.14], [-4.49, 6.72, 10.14], [-0.0, 8.96, 10.1], [-2.24, 6.72, 12.2], [-0.0, 8.97, 12.76], [-2.24, 6.72, 15.06], [-4.48, 4.48, 15.62], [-4.48, 6.72, 17.66], [-2.24, 4.48, 17.66], [-2.24, 6.72, 17.66], [-4.48, 4.48, 19.71], [-2.24, 6.72, 20.26], [-4.48, 4.48, 22.57], [-2.24, 6.72, 23.13], [-2.24, 4.48, 25.16], [-4.43, 6.64, 25.07], [-4.48, 4.48, 24.84], [-2.0, 6.49, 27.11], [-4.36, 4.36, 28.27], [-4.48, 8.97, 7.63], [-2.25, 11.21, 8.08], [-2.24, 8.96, 10.14], [-4.49, 11.21, 10.14], [-4.48, 8.96, 10.1], [-2.24, 11.21, 12.2], [-4.48, 8.97, 12.76], [-6.72, 6.72, 15.06], [-4.48, 8.97, 15.62], [-4.48, 11.21, 17.66], [-2.24, 8.97, 17.66], [-2.24, 11.21, 17.66], [-4.48, 8.97, 19.71], [-2.24, 11.21, 20.26], [-4.48, 8.97, 22.57], [-2.24, 11.21, 23.13], [-2.17, 8.91, 25.06], [-4.49, 11.21, 25.5], [-4.45, 8.93, 25.38], [-6.49, 6.49, 27.58], [-3.84, 8.31, 27.6], [0.0, 0.01, 7.63], [2.24, 2.24, 8.08], [-6.73, 8.96, 10.14], [-0.0, 2.24, 10.14], [-4.48, 13.45, 10.1], [2.24, 2.24, 12.2], [-4.48, 13.45, 12.76], [-6.72, 11.21, 15.06], [0.0, 0.0, 15.62], [0.0, 2.24, 17.66], [-6.72, 8.97, 17.66], [2.24, 2.24, 17.66], [0.0, 0.0, 19.71], [2.24, 2.24, 20.26], [-8.97, 8.97, 22.57], [2.24, 2.24, 23.13], [-6.73, 8.97, 25.45], [-0.05, 2.32, 25.07], [4.45, 4.51, 25.39], [2.03, 2.46, 27.58], [3.83, 5.13, 27.61], [0.0, 4.49, 7.63], [2.24, 6.72, 8.08], [2.24, 4.48, 10.14], [-0.0, 6.72, 10.14], [-0.0, 4.48, 10.1], [2.24, 6.72, 12.2], [-0.0, 4.48, 12.76], [-2.24, 2.24, 15.06], [0.0, 4.48, 15.62], [0.0, 6.72, 17.66], [2.24, 4.48, 17.66], [2.24, 6.72, 17.66], [0.0, 4.48, 19.71], [2.24, 6.72, 20.26], [0.0, 4.48, 22.57], [2.24, 6.72, 23.13], [2.17, 4.53, 25.06], [0.01, 6.72, 25.16], [0.0, 4.48, 24.84], [-2.47, 2.48, 27.12], [-0.1, 4.58, 28.28], [-1.1, 5.58, 42.77], [-3.56, 5.79, 41.66], [-0.9, 3.13, 41.67], [1.15, 3.32, 41.23], [-3.36, 7.83, 41.22], [-5.22, 7.45, 40.25], [0.77, 1.46, 40.25], [-2.23, 4.46, 39.92], [-0.34, 9.3, 39.27], [2.62, 6.34, 39.27], [-3.35, 12.31, 39.62], [0.1, 2.13, 38.47], [-4.55, 6.78, 38.47], [-4.19, 8.66, 37.54], [1.98, 2.49, 37.54], [-1.11, 5.58, 37.52], [-3.67, 5.9, 36.69], [-0.78, 3.01, 36.69], [-6.71, 8.94, 36.72], [1.14, 3.33, 35.81], [-3.35, 7.82, 35.81], [-5.27, 7.49, 34.94], [0.82, 1.42, 34.94], [-2.23, 4.45, 34.92], [-0.27, 9.22, 34.09], [2.54, 6.42, 34.1], [-3.34, 12.3, 34.08], [-0.06, 2.3, 33.17], [-4.39, 6.62, 33.16], [-4.11, 8.58, 32.34], [1.88, 2.6, 32.3], [-1.09, 5.58, 32.1], [-3.63, 5.93, 31.42], [-0.81, 2.98, 31.41], [-6.72, 8.93, 31.67], [3.35, 5.61, 30.41], [-0.93, 9.89, 30.42], [-5.37, 7.44, 29.93], [0.92, 1.48, 29.92], [-3.38, 12.34, 29.21], [1.14, 7.82, 42.77], [-1.32, 8.03, 41.66], [1.35, 5.37, 41.67], [3.39, 5.56, 41.23], [-1.12, 10.07, 41.22], [-2.98, 9.7, 40.25], [3.01, 3.7, 40.25], [0.02, 6.7, 39.92], [-2.58, 7.05, 39.27], [0.37, 4.1, 39.27], [-5.59, 10.07, 39.62], [2.34, 4.37, 38.47], [-2.31, 9.02, 38.47], [-1.95, 10.91, 37.54], [4.22, 4.73, 37.54], [1.14, 7.82, 37.52], [-1.43, 8.14, 36.69], [1.46, 5.25, 36.69], [-4.47, 11.18, 36.72], [3.38, 5.58, 35.81], [-1.11, 10.06, 35.81], [-3.03, 9.73, 34.94], [3.06, 3.66, 34.94], [0.01, 6.7, 34.92], [-2.51, 6.98, 34.09], [0.3, 4.18, 34.09], [-5.59, 10.07, 34.07], [2.18, 4.53, 33.17], [-2.15, 8.87, 33.16], [-1.84, 10.8, 32.3], [4.14, 4.82, 32.34], [1.12, 7.83, 32.11], [-1.46, 8.11, 31.42], [1.5, 5.29, 31.42], [-4.46, 11.19, 31.67], [0.96, 3.51, 30.42], [-3.32, 7.79, 30.42], [-2.96, 9.85, 29.93], [3.0, 3.55, 29.92], [-5.55, 10.03, 29.27]], "relaxed_positions_A": [[-4.48, 4.49, 7.63], [-2.25, 6.72, 8.08], [-2.24, 4.48, 10.14], [-4.49, 6.72, 10.14], [-0.0, 8.96, 10.1], [-2.24, 6.72, 12.2], [0.0, 8.97, 12.76], [-2.24, 6.72, 15.06], [-4.48, 4.48, 15.62], [-4.48, 6.72, 17.66], [-2.24, 4.48, 17.66], [-2.24, 6.72, 17.66], [-4.48, 4.48, 19.71], [-2.24, 6.72, 20.26], [-4.48, 4.48, 22.57], [-2.24, 6.72, 23.13], [-2.24, 4.48, 25.16], [-4.43, 6.65, 25.06], [-4.48, 4.48, 24.83], [-1.99, 6.47, 27.13], [-4.37, 4.36, 28.32], [-4.48, 8.97, 7.63], [-2.25, 11.21, 8.08], [-2.24, 8.96, 10.14], [-4.49, 11.21, 10.14], [-4.48, 8.96, 10.1], [-2.24, 11.21, 12.2], [-4.48, 8.97, 12.76], [-6.72, 6.72, 15.06], [-4.48, 8.97, 15.62], [-4.48, 11.21, 17.66], [-2.24, 8.97, 17.66], [-2.24, 11.21, 17.66], [-4.48, 8.97, 19.71], [-2.24, 11.21, 20.26], [-4.48, 8.97, 22.57], [-2.24, 11.21, 23.13], [-2.17, 8.91, 25.06], [-4.48, 11.2, 25.53], [-4.45, 8.93, 25.41], [-6.48, 6.47, 27.56], [-3.8, 8.27, 27.64], [0.0, 0.01, 7.63], [2.24, 2.24, 8.08], [-6.73, 8.96, 10.14], [-0.0, 2.24, 10.14], [-4.48, 13.45, 10.1], [2.24, 2.24, 12.2], [-4.48, 13.45, 12.76], [-6.72, 11.21, 15.06], [0.0, 0.0, 15.62], [0.0, 2.24, 17.66], [-6.72, 8.97, 17.66], [2.24, 2.24, 17.66], [0.0, 0.0, 19.71], [2.24, 2.24, 20.26], [-8.97, 8.97, 22.57], [2.24, 2.24, 23.13], [-6.72, 8.97, 25.5], [-0.06, 2.31, 25.06], [4.45, 4.51, 25.41], [2.01, 2.47, 27.56], [3.8, 5.16, 27.65], [0.0, 4.49, 7.63], [2.24, 6.72, 8.08], [2.24, 4.48, 10.14], [-0.0, 6.72, 10.14], [-0.0, 4.48, 10.1], [2.24, 6.72, 12.2], [0.0, 4.48, 12.76], [-2.24, 2.24, 15.06], [0.0, 4.48, 15.62], [0.0, 6.72, 17.66], [2.24, 4.48, 17.66], [2.24, 6.72, 17.66], [0.0, 4.48, 19.71], [2.24, 6.72, 20.26], [0.0, 4.48, 22.57], [2.24, 6.72, 23.13], [2.17, 4.54, 25.06], [0.0, 6.72, 25.16], [0.01, 4.48, 24.83], [-2.48, 2.49, 27.13], [-0.11, 4.59, 28.33], [-1.11, 5.59, 42.81], [-3.56, 5.8, 41.71], [-0.9, 3.14, 41.72], [1.15, 3.33, 41.27], [-3.36, 7.84, 41.27], [-5.22, 7.46, 40.29], [0.77, 1.47, 40.29], [-2.23, 4.47, 39.96], [-0.34, 9.31, 39.31], [2.61, 6.35, 39.31], [-3.35, 12.32, 39.66], [0.1, 2.14, 38.52], [-4.56, 6.79, 38.51], [-4.2, 8.67, 37.58], [1.98, 2.5, 37.59], [-1.11, 5.59, 37.57], [-3.68, 5.91, 36.73], [-0.79, 3.02, 36.73], [-6.71, 8.95, 36.76], [1.13, 3.34, 35.86], [-3.35, 7.83, 35.86], [-5.27, 7.5, 34.98], [0.81, 1.43, 34.99], [-2.23, 4.47, 34.96], [-0.28, 9.23, 34.13], [2.54, 6.42, 34.14], [-3.35, 12.31, 34.11], [-0.07, 2.31, 33.2], [-4.39, 6.63, 33.19], [-4.11, 8.59, 32.39], [1.89, 2.59, 32.36], [-1.1, 5.58, 32.14], [-3.67, 5.95, 31.45], [-0.79, 2.99, 31.45], [-6.72, 8.95, 31.68], [3.36, 5.6, 30.45], [-1.02, 9.98, 30.51], [-5.41, 7.53, 29.96], [0.95, 1.41, 29.96], [-3.37, 12.33, 29.07], [1.13, 7.83, 42.81], [-1.32, 8.04, 41.71], [1.34, 5.38, 41.72], [3.39, 5.57, 41.27], [-1.12, 10.08, 41.27], [-2.98, 9.71, 40.29], [3.01, 3.71, 40.29], [0.01, 6.71, 39.96], [-2.59, 7.06, 39.31], [0.37, 4.11, 39.31], [-5.59, 10.08, 39.66], [2.34, 4.38, 38.52], [-2.32, 9.03, 38.51], [-1.95, 10.92, 37.58], [4.22, 4.74, 37.59], [1.13, 7.83, 37.57], [-1.43, 8.15, 36.73], [1.45, 5.26, 36.73], [-4.47, 11.19, 36.76], [3.38, 5.59, 35.86], [-1.11, 10.07, 35.86], [-3.03, 9.74, 34.98], [3.05, 3.67, 34.99], [0.01, 6.71, 34.96], [-2.52, 6.99, 34.14], [0.3, 4.18, 34.13], [-5.59, 10.07, 34.11], [2.17, 4.55, 33.2], [-2.15, 8.87, 33.19], [-1.87, 10.83, 32.36], [4.13, 4.83, 32.39], [1.12, 7.83, 32.14], [-1.47, 8.15, 31.45], [1.49, 5.27, 31.45], [-4.47, 11.19, 31.68], [1.04, 3.43, 30.51], [-3.34, 7.82, 30.44], [-3.05, 9.89, 29.96], [3.07, 3.53, 29.96], [-5.58, 10.06, 29.08]], "largest_force_eV_per_A": 0.051}, "notes_on_the_results": {"warnings": ["The crystals have begun to react or mix, and the values include that. These atoms have lost at least half of their shortest bonds to their own crystal, and are bonded to the other: 2 Ca of Ca₄P₂O (from O to C)."]}, "run_times": ["structure search with the learned potential PET-MAD and D3 (164 atoms): 308 s on 16 vCPUs (AMD EPYC).", "r²SCAN+rVV10 potentials and edges of a bulk crystal in our DFT code (7 atoms): 5 s on 16 vCPUs (AMD EPYC).", "HSE06 band edges of a bulk crystal in our DFT code (7 atoms): 6 s on 16 vCPUs (AMD EPYC).", "r²SCAN+rVV10 relaxation of a slab in our DFT code, 3 runs (80 to 164 atoms): 73 to 1,007 s each on 16 vCPUs (Intel Xeon).", "r²SCAN+rVV10 single point of a slab in our DFT code (164 atoms): 357 s on 60 vCPUs (Intel Xeon).", "r²SCAN+rVV10 single point of a slab in our DFT code, 2 runs (80 to 84 atoms): 165 to 299 s each on 16 vCPUs (Intel Xeon)."]}